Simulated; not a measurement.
{"property": "local vibrational modes of a defect", "host": "silicon", "formula": "Si", "defect": "Au on a site of Si paired with an interstitial H", "symbol": "Au_Si–H_i", "charge": "+1", "space_group_of_the_host": "Fd-3m", "series": ["Local modes of an interstitial H paired with another defect, in silicon", "Local modes of Au_Si–H_i in silicon, by charge", "Local modes of Au_Si–H_i(+1) across hosts"], "method": "Every value is calculated by DFT, and not measured, in the plane-wave PAW program VASP 6.6.1, and is in the meta-GGA r²SCAN unless it's under another method's name. The cell has 216 sites, on the lattice of r²SCAN in our DFT code, with one mean-value k-point, a cutoff of 500 eV and the PAW files Au_sv_GW, H_GW and Si. Its charge has a uniform background, and its forces no correction for that. Each run began with a rough one in PBEsol, from neutral atoms, whose mismatch in charge can set off a BRMIX warning there. The form and spin that it starts from were the lowest at this charge in HSE06, in a search of many sites, shapes and spins in our DFT code, on an earlier build, in which this charge is stable for some Fermi levels. That leaves out states whose carrier spreads into the host's bands. Such a search misses a lower form in about 4% of cases. r²SCAN relaxed that start, and moved the light atom (H#1) by ±0.02 Å along three axes. The other force constants began as the perfect supercell's in r²SCAN, with guessed springs for new bonds. Those that a local mode needs were then calculated, by further moves along it, until at least 95% of it lay along calculated moves. That analysis is by our own code. To compare methods, r²SCAN, the screened hybrid HSE06 and the GGAs PBEsol and RPBE were each set to relax the defect in a cell of 64 sites with one k-point, and to move it there along the highest of those modes, up to three (only the highest of a degenerate set), allowing for a small change in their shape. All keep that one lattice. Each method's own would change its values. A stretch's anharmonic levels solve Schrödinger's equation on r²SCAN's curve along that mode alone. That leaves out its coupling to bends, rotation and the neighbours' own motion, which matters most for H between two atoms or in a strong hydrogen bond. There is no dispersion term, spin–orbit coupling, temperature or zero-point expansion of the lattice.", "lab_check": "For modes of H, r²SCAN passed a check against 43 measured lines, mostly stretches, in Si, Ge, III–V and II–VI compounds and oxides. Taking the anharmonic fundamental where one is given, it was 3.3% off on average and 12% at worst, and its changes between defects in one host were 15% off, with the right sign in all 61 that were over 3%. Ten of those stretches have only a harmonic value, which was 5% too high on average. With the same anharmonic shifts, HSE06 was about 4% off (mostly too high), PBEsol 6% (mostly too low) and RPBE 3%. Over both H and heavier atoms, 45 isotope shifts were 4.6% off. Most of the measured lines were read in abstracts, reviews and tables, and no mode in a gap of the host's bands was among them.", "known_error": "In four defects in silicon, a 2×2×2 k-mesh changed the local modes in this cell by at most 1.3%. But it changed the two of H beside Pt by 6% and 25%, and H beside Ag didn't converge on it, so a defect with a deep level and a soft bond can be much further off. Harder PAW files at 950 eV changed 115 defects' modes by 0.5% on average and 7% at most. Moving every atom changed three defects' by at most 0.2%. A mode near a band's edge can count as local in one cell and not in another, and one can be missed if it's weakly localised, above all in a gap, or if it lies mostly on a displaced neighbour. Under 1,000 cm⁻¹ HSE06's values, which come from its forces, are now and then rough. ", "definitions": "A local mode here lies outside the perfect crystal's phonon bands (over 1% above their top, or in a gap and 2.5% clear of them), and has at least 30% of its kinetic energy on the light atoms and their neighbours. The defect's other atoms may have modes of their own, which are given apart, and only where they were calculated and lie over 2% above the bands. The point group is that of the atoms within about 3 Å of the defect, to 0.05 Å. Modes that it makes degenerate are given as one, at their mean, since the cell's shape and its k-points can split them, and can lower the point group too. Wavenumbers are harmonic unless they're called anharmonic, and are for each element's commonest isotope. Whether a mode shows in infrared absorption or Raman scattering isn't calculated. A light atom's force constants and own wavenumbers are with every other atom held, along its three principal axes, and aren't lines of a spectrum. Its quartiles are those of the wavenumbers among which its kinetic energy along that axis is shared once all atoms move. Inside the host's bands these are rough, since they rest mostly on the perfect crystal's force constants, and are no sharp lines. A small v is a vacancy.", "notes": ["In r²SCAN an empty level lies only 0.22 eV above a filled one of the same spin, which can soften its modes too much."], "structure_in_r²SCAN": {"shape": "One Au lies on a 4-fold site of Si, with 1 H at 1.73 Å and 4 Si at 2.36 to 2.57 Å. One H lies between the sites, with 1 Si at 1.66 Å and 1 Au at 1.73 Å. Those two atoms are 1.73 Å apart.", "point_group": "C1", "atoms_Å": {"H#1": "0.000 0.000 0.000", "Si#2": "-0.236 -0.466 1.581", "Au#3": "1.287 1.127 0.258"}, "largest_force_left_eV/Å": 0.009}, "electrons_in_r²SCAN": {"net_spin_μB": 1, "moments_in_the_atoms'_spheres_μB": {"Au#3": 0.08}, "least_gap_within_one_spin_at_the_k_point_eV": 0.22, "energies_of_other_net_spins_above_it_unrelaxed_with_64_sites_and_one_k_point_eV": {"3 μB": 0.83}}, "top_of_the_host's_phonon_bands_in_r²SCAN": "519 cm⁻¹, from the force constants of a perfect cell of 216 sites.", "local_modes": [{"r²SCAN_wavenumber_cm⁻¹": 1512, "degeneracy": 1, "lies": "191% above the host's phonon bands", "motion": "It mainly stretches Au#3–H#1.", "shares_of_its_kinetic_energy": {"H#1": 0.99}, "moves_for_a_longest_of_1": {"H#1": "-0.71 -0.59 -0.38"}, "changes_of_bonds_with_those_moves": {"H#1–Si#2": 0.11, "H#1–Au#3": 0.97}, "direction_of_H#1's_move": "14° from a ⟨111⟩ direction", "isotopes_in_r²SCAN": [{"change": "D in place of H at H#1", "wavenumber_cm⁻¹": 1073, "shift_cm⁻¹": -439.3, "ratio_of_H's_to_D's": 1.409}], "by_method_with_64_sites_and_one_k_point_cm⁻¹": {"r²SCAN": 1471, "HSE06": 1488, "PBEsol": 1498, "RPBE": 1421}, "methods'_range_as_%_of_their_mean": 5.2}, {"r²SCAN_wavenumber_cm⁻¹": 1163, "degeneracy": 1, "lies": "124% above the host's phonon bands", "motion": "It mainly stretches Si#2–H#1.", "shares_of_its_kinetic_energy": {"H#1": 0.95, "Si#2": 0.04}, "moves_for_a_longest_of_1": {"H#1": "0.24 0.32 -0.92"}, "changes_of_bonds_with_those_moves": {"H#1–Si#2": 1.03, "H#1–Au#3": -0.25}, "direction_of_H#1's_move": "24° from a ⟨100⟩ direction", "isotopes_in_r²SCAN": [{"change": "D in place of H at H#1", "wavenumber_cm⁻¹": 843, "shift_cm⁻¹": -319.8, "ratio_of_H's_to_D's": 1.379}, {"change": "³⁰Si in place of ²⁸Si at Si#2", "wavenumber_cm⁻¹": 1161, "shift_cm⁻¹": -1.7}], "anharmonic_in_r²SCAN": {"fundamental_cm⁻¹": "not given, as the stretch pulls on the neighbours too hard for one coordinate to describe it, which makes its harmonic value rough too", "change_in_Si#2–H#1_in_Å_and_energy_in_eV": ["-0.436 1.291", "-0.218 0.193", "0.000 0.000", "0.218 0.073", "0.436 0.185", "0.654 0.286", "0.872 0.390", "1.090 0.516"]}, "note": "In a cell of 64 sites with one k-point it changed its shape, or by over 6%, so its value is less sure, and the methods aren't compared on it."}], "light_atoms_in_r²SCAN": [{"atom": "H#1", "neighbours_Å": {"Si#2": 1.665, "Au#3": 1.73}, "angle_between_them_°": 98, "principal_axes": [{"axis": "-0.71 -0.59 -0.37", "force_constant_eV/Å²": 8.43, "own_wavenumber_cm⁻¹": 1508, "quartiles_cm⁻¹": [1510, 1510, 1510]}, {"axis": "-0.23 -0.31 0.92", "force_constant_eV/Å²": 4.79, "own_wavenumber_cm⁻¹": 1136, "quartiles_cm⁻¹": [1160, 1160, 1160]}, {"axis": "-0.66 0.74 0.09", "force_constant_eV/Å²": 0.58, "own_wavenumber_cm⁻¹": 397, "quartiles_cm⁻¹": [370, 390, 420]}], "harmonic_zero_point_energy_saved_by_D_meV": 55}], "bonds_by_method_with_64_sites_and_one_k_point_Å": {"H#1–Si#2": {"r²SCAN": 1.65, "HSE06": 1.645, "PBEsol": 1.718, "RPBE": 1.669}}, "host_crystal": {"primitive_cell_Å": ["0.0000 2.7221 -2.7221", "-2.7221 -2.7221 0.0000", "0.0000 2.7221 2.7221"], "supercell_matrices": {"216 sites": [[-3, -6, -3], [-3, 0, 3], [-3, 0, -3]], "64 sites": [[-2, -4, -2], [-2, 0, 2], [-2, 0, -2]]}}, "run_times": ["r²SCAN relaxation, force constants and local modes, in VASP, in the main cell (217 atoms): 7,759 s on 32 vCPUs (AMD EPYC).", "r²SCAN relaxation and displacements, in VASP, in the small cell (65 atoms): 717 s on 16 vCPUs (AMD EPYC).", "HSE06 relaxation and displacements, in VASP, in the small cell (65 atoms): 1,135 s on 32 vCPUs (Intel Xeon).", "PBEsol relaxation and displacements, in VASP, in the small cell (65 atoms): 303 s on 16 vCPUs (AMD EPYC).", "RPBE relaxation and displacements, in VASP, in the small cell (65 atoms): 273 s on 16 vCPUs (AMD EPYC).", "r²SCAN single point at another spin, in VASP, in the small cell (65 atoms): 61 s on 16 vCPUs (AMD EPYC)."]}